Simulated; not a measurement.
{"formula": "GaSb3(PO4)6", "space_group": "R3", "property": "infrared spectrum", "method": {"name": "r²SCAN, from the harmonic vibrations at Γ and the Born charges", "program": "dft", "known_error": "In our tests of r²SCAN on 200 measured infrared and Raman lines of 41 crystals, half of the frequencies were within 1.6% and nine in ten within 7%, soft ones worst, but no intensity was compared with a measurement."}, "notes": ["By symmetry, the optical modes are 33A + 33E, seen in both Raman and infrared spectra.", "Only a few kinds of bond are examined in naming a mode's motion, so it may also stretch others.", "The lines are at their harmonic, transverse frequencies. Stability away from Γ wasn't calculated. Intensities are areas, averaged over directions and for a mole of the formula as it's written. A relative one has the largest as 100. Brackets give the direction of the field that is absorbed. Only the main shares of the kinetic energy are given.", "The values leave out spin–orbit coupling.", "The remaining notes are on the crystal's structure and ground state.", "The gap in r²SCAN is typically 20 to 30% too narrow, by our tests."], "structure": {"cell": {"a": 8.265, "c": 22.303}, "sites": [["Ga", "3a", 0, 0, 0.0005], ["Sb", "3a", 0, 0, 0.21], ["Sb", "3a", 0, 0, 0.5082], ["Sb", "3a", 0, 0, 0.7161], ["P", "9b", 0.0043, 0.7096, 0.6086], ["P", "9b", 0.0499, 0.3808, 0.7745], ["O", "9b", 0.007, 0.1975, 0.0504], ["O", "9b", 0.0347, 0.8322, 0.9491], ["O", "9b", 0.0833, 0.8608, 0.5587], ["O", "9b", 0.0885, 0.8651, 0.2596], ["O", "9b", 0.1468, 0.6846, 0.334], ["O", "9b", 0.1658, 0.467, 0.4371], ["O", "9b", 0.1926, 0.4424, 0.8269], ["O", "9b", 0.1952, 0.4452, 0.1244]], "relaxed_in": "r²SCAN", "starting_structure": "a guess, made by putting other elements into another crystal's structure, and relaxing or resizing it with learned potentials"}, "values": {"infrared_active_lines": 66, "strongest_line_cm-1": 1003, "its_intensity_km_per_mol": 7754, "total_intensity_km_per_mol": 28549, "highest_polar_longitudinal_frequency_cm-1": 1324, "lines": [{"frequency_cm-1": 82, "symmetry": "E (⊥ c)", "relative_intensity": 0, "raman_active": true, "kinetic_energy": "O 85%", "motion": "turns PO₄ groups"}, {"frequency_cm-1": 112, "symmetry": "E (⊥ c)", "relative_intensity": 0, "raman_active": true, "kinetic_energy": "O 80%", "motion": "turns PO₄ groups"}, {"frequency_cm-1": 123, "symmetry": "A (∥ c)", "relative_intensity": 0, "raman_active": true, "kinetic_energy": "Sb 49%, O 46%"}, {"frequency_cm-1": 130, "symmetry": "A (∥ c)", "relative_intensity": 0, "raman_active": true, "kinetic_energy": "O 80%"}, {"frequency_cm-1": 132, "symmetry": "E (⊥ c)", "relative_intensity": 0, "raman_active": true, "kinetic_energy": "O 61%, Sb 16%, P 15%"}, {"frequency_cm-1": 156, "symmetry": "E (⊥ c)", "relative_intensity": 0, "raman_active": true, "kinetic_energy": "O 55%, Sb 34%"}, {"frequency_cm-1": 161, "symmetry": "A (∥ c)", "relative_intensity": 0, "raman_active": true, "kinetic_energy": "O 35%, Ga 28%, Sb 22%"}, {"frequency_cm-1": 171, "symmetry": "E (⊥ c)", "relative_intensity": 1, "raman_active": true, "kinetic_energy": "O 47%, Sb 32%, P 16%"}, {"frequency_cm-1": 176, "symmetry": "A (∥ c)", "relative_intensity": 2, "raman_active": true, "kinetic_energy": "O 62%, P 23%", "motion": "shifts PO₄ groups"}, {"frequency_cm-1": 178, "symmetry": "E (⊥ c)", "relative_intensity": 0, "raman_active": true, "kinetic_energy": "O 43%, Sb 24%, Ga 18%"}, {"frequency_cm-1": 190, "symmetry": "A (∥ c)", "relative_intensity": 0, "raman_active": true, "kinetic_energy": "O 57%, Sb 21%, P 16%"}, {"frequency_cm-1": 198, "symmetry": "A (∥ c)", "relative_intensity": 0, "raman_active": true, "kinetic_energy": "O 88%", "motion": "turns PO₄ groups"}, {"frequency_cm-1": 209, "symmetry": "E (⊥ c)", "relative_intensity": 0, "raman_active": true, "kinetic_energy": "O 74%"}, {"frequency_cm-1": 215, "symmetry": "E (⊥ c)", "relative_intensity": 8, "raman_active": true, "kinetic_energy": "O 83%", "motion": "turns PO₄ groups"}, {"frequency_cm-1": 234, "symmetry": "A (∥ c)", "relative_intensity": 2, "raman_active": true, "kinetic_energy": "O 78%", "motion": "turns PO₄ groups"}, {"frequency_cm-1": 240, "symmetry": "A (∥ c)", "relative_intensity": 0, "raman_active": true, "kinetic_energy": "O 88%", "motion": "turns PO₄ groups"}, {"frequency_cm-1": 242, "symmetry": "E (⊥ c)", "relative_intensity": 6, "raman_active": true, "kinetic_energy": "O 62%, Sb 25%"}, {"frequency_cm-1": 245, "symmetry": "A (∥ c)", "relative_intensity": 7, "raman_active": true, "kinetic_energy": "O 76%, Sb 20%", "motion": "turns PO₄ groups"}, {"frequency_cm-1": 263, "symmetry": "A (∥ c)", "relative_intensity": 0, "raman_active": true, "kinetic_energy": "O 68%, Sb 17%"}, {"frequency_cm-1": 269, "symmetry": "E (⊥ c)", "relative_intensity": 0, "raman_active": true, "kinetic_energy": "O 81%"}, {"frequency_cm-1": 272, "symmetry": "A (∥ c)", "relative_intensity": 0, "raman_active": true, "kinetic_energy": "O 63%, Sb 31%"}, {"frequency_cm-1": 295, "symmetry": "E (⊥ c)", "relative_intensity": 4, "raman_active": true, "kinetic_energy": "O 77%"}, {"frequency_cm-1": 308, "symmetry": "E (⊥ c)", "relative_intensity": 2, "raman_active": true, "kinetic_energy": "O 63%, Sb 20%"}, {"frequency_cm-1": 311, "symmetry": "A (∥ c)", "relative_intensity": 0, "raman_active": true, "kinetic_energy": "O 76%, P 20%", "motion": "shifts PO₄ groups"}, {"frequency_cm-1": 336, "symmetry": "E (⊥ c)", "relative_intensity": 0, "raman_active": true, "kinetic_energy": "O 88%"}, {"frequency_cm-1": 342, "symmetry": "A (∥ c)", "relative_intensity": 2, "raman_active": true, "kinetic_energy": "O 71%"}, {"frequency_cm-1": 351, "symmetry": "A (∥ c)", "relative_intensity": 0, "raman_active": true, "kinetic_energy": "O 83%, P 16%"}, {"frequency_cm-1": 353, "symmetry": "E (⊥ c)", "relative_intensity": 14, "raman_active": true, "kinetic_energy": "O 68%"}, {"frequency_cm-1": 362, "symmetry": "A (∥ c)", "relative_intensity": 7, "raman_active": true, "kinetic_energy": "O 79%"}, {"frequency_cm-1": 370, "symmetry": "E (⊥ c)", "relative_intensity": 4, "raman_active": true, "kinetic_energy": "O 78%"}, {"frequency_cm-1": 394, "symmetry": "E (⊥ c)", "relative_intensity": 6, "raman_active": true, "kinetic_energy": "O 90%", "motion": "bends PO₄ groups"}, {"frequency_cm-1": 418, "symmetry": "E (⊥ c)", "relative_intensity": 1, "raman_active": true, "kinetic_energy": "O 91%", "motion": "bends PO₄ groups"}, {"frequency_cm-1": 422, "symmetry": "A (∥ c)", "relative_intensity": 0, "raman_active": true, "kinetic_energy": "O 95%", "motion": "bends PO₄ groups"}, {"frequency_cm-1": 436, "symmetry": "A (∥ c)", "relative_intensity": 0, "raman_active": true, "kinetic_energy": "O 88%", "motion": "bends PO₄ groups"}, {"frequency_cm-1": 448, "symmetry": "E (⊥ c)", "relative_intensity": 2, "raman_active": true, "kinetic_energy": "O 95%", "motion": "bends PO₄ groups"}, {"frequency_cm-1": 457, "symmetry": "A (∥ c)", "relative_intensity": 0, "raman_active": true, "kinetic_energy": "O 91%", "motion": "bends PO₄ groups"}, {"frequency_cm-1": 465, "symmetry": "E (⊥ c)", "relative_intensity": 0, "raman_active": true, "kinetic_energy": "O 90%", "motion": "bends PO₄ groups"}, {"frequency_cm-1": 470, "symmetry": "A (∥ c)", "relative_intensity": 3, "raman_active": true, "kinetic_energy": "O 94%", "motion": "bends PO₄ groups"}, {"frequency_cm-1": 539, "symmetry": "E (⊥ c)", "relative_intensity": 2, "raman_active": true, "kinetic_energy": "O 62%, P 36%", "motion": "bends PO₄ groups"}, {"frequency_cm-1": 553, "symmetry": "E (⊥ c)", "relative_intensity": 0, "raman_active": true, "kinetic_energy": "O 57%, P 40%", "motion": "bends PO₄ groups"}, {"frequency_cm-1": 555, "symmetry": "A (∥ c)", "relative_intensity": 0, "raman_active": true, "kinetic_energy": "O 58%, P 38%", "motion": "bends PO₄ groups"}, {"frequency_cm-1": 564, "symmetry": "A (∥ c)", "relative_intensity": 0, "raman_active": true, "kinetic_energy": "O 55%, P 41%", "motion": "bends PO₄ groups"}, {"frequency_cm-1": 584, "symmetry": "A (∥ c)", "relative_intensity": 0, "raman_active": true, "kinetic_energy": "O 59%, P 40%", "motion": "bends PO₄ groups"}, {"frequency_cm-1": 586, "symmetry": "E (⊥ c)", "relative_intensity": 5, "raman_active": true, "kinetic_energy": "O 59%, P 36%", "motion": "bends PO₄ groups"}, {"frequency_cm-1": 602, "symmetry": "E (⊥ c)", "relative_intensity": 1, "raman_active": true, "kinetic_energy": "O 56%, P 34%", "motion": "bends PO₄ groups"}, {"frequency_cm-1": 604, "symmetry": "A (∥ c)", "relative_intensity": 3, "raman_active": true, "kinetic_energy": "O 57%, P 38%", "motion": "bends PO₄ groups"}, {"frequency_cm-1": 609, "symmetry": "A (∥ c)", "relative_intensity": 3, "raman_active": true, "kinetic_energy": "O 61%, P 33%", "motion": "bends PO₄ groups"}, {"frequency_cm-1": 631, "symmetry": "E (⊥ c)", "relative_intensity": 0, "raman_active": true, "kinetic_energy": "O 64%, P 33%", "motion": "bends PO₄ groups"}, {"frequency_cm-1": 652, "symmetry": "E (⊥ c)", "relative_intensity": 3, "raman_active": true, "kinetic_energy": "O 63%, P 30%", "motion": "bends PO₄ groups"}, {"frequency_cm-1": 655, "symmetry": "A (∥ c)", "relative_intensity": 0, "raman_active": true, "kinetic_energy": "O 62%, P 30%", "motion": "bends PO₄ groups"}, {"frequency_cm-1": 946, "symmetry": "E (⊥ c)", "relative_intensity": 1, "raman_active": true, "kinetic_energy": "O 67%, P 33%", "motion": "stretches P–O antisymmetrically"}, {"frequency_cm-1": 968, "symmetry": "E (⊥ c)", "relative_intensity": 2, "raman_active": true, "kinetic_energy": "O 70%, P 30%", "motion": "stretches P–O antisymmetrically"}, {"frequency_cm-1": 991, "symmetry": "A (∥ c)", "relative_intensity": 12, "raman_active": true, "kinetic_energy": "O 69%, P 31%", "motion": "stretches P–O antisymmetrically"}, {"frequency_cm-1": 999, "symmetry": "E (⊥ c)", "relative_intensity": 27, "raman_active": true, "kinetic_energy": "O 71%, P 29%", "motion": "stretches P–O antisymmetrically"}, {"frequency_cm-1": 1003, "symmetry": "E (⊥ c)", "relative_intensity": 100, "raman_active": true, "kinetic_energy": "O 69%, P 31%", "motion": "stretches P–O antisymmetrically"}, {"frequency_cm-1": 1007, "symmetry": "A (∥ c)", "relative_intensity": 52, "raman_active": true, "kinetic_energy": "O 74%, P 26%", "motion": "stretches P–O antisymmetrically"}, {"frequency_cm-1": 1037, "symmetry": "E (⊥ c)", "relative_intensity": 5, "raman_active": true, "kinetic_energy": "O 93%", "motion": "stretches P–O"}, {"frequency_cm-1": 1057, "symmetry": "E (⊥ c)", "relative_intensity": 10, "raman_active": true, "kinetic_energy": "O 90%", "motion": "stretches P–O"}, {"frequency_cm-1": 1060, "symmetry": "A (∥ c)", "relative_intensity": 5, "raman_active": true, "kinetic_energy": "O 89%", "motion": "stretches P–O"}, {"frequency_cm-1": 1066, "symmetry": "A (∥ c)", "relative_intensity": 0, "raman_active": true, "kinetic_energy": "O 96%", "motion": "stretches P–O"}, {"frequency_cm-1": 1144, "symmetry": "A (∥ c)", "relative_intensity": 1, "raman_active": true, "kinetic_energy": "O 69%, P 30%", "motion": "stretches P–O antisymmetrically"}, {"frequency_cm-1": 1180, "symmetry": "A (∥ c)", "relative_intensity": 2, "raman_active": true, "kinetic_energy": "O 70%, P 30%", "motion": "stretches P–O antisymmetrically"}, {"frequency_cm-1": 1184, "symmetry": "E (⊥ c)", "relative_intensity": 8, "raman_active": true, "kinetic_energy": "O 64%, P 36%", "motion": "stretches P–O antisymmetrically"}, {"frequency_cm-1": 1216, "symmetry": "E (⊥ c)", "relative_intensity": 32, "raman_active": true, "kinetic_energy": "O 65%, P 35%", "motion": "stretches P–O antisymmetrically"}, {"frequency_cm-1": 1222, "symmetry": "A (∥ c)", "relative_intensity": 15, "raman_active": true, "kinetic_energy": "O 64%, P 36%", "motion": "stretches P–O antisymmetrically"}, {"frequency_cm-1": 1315, "symmetry": "A (∥ c)", "relative_intensity": 3, "raman_active": true, "kinetic_energy": "O 65%, P 35%", "motion": "stretches P–O antisymmetrically"}]}, "ground_state": {"method": "r²SCAN", "program": "dft", "energy_above_hull_meV_per_atom": 0, "magnetic_order": "none"}, "notes_on_the_results": {"notes": ["The Born charges, as means over directions and each element's atoms, are 3.75 for Ga, 5.03 for Sb, 3.82 for P and −1.74 for O. A line's dipole needn't follow from the mean Born charges, since their principal values run from 3.02 to 4.39 for P and from −3.39 to −0.92 for O."]}, "run_times": {"this_property": ["r²SCAN DFPT Γ-point phonons, permittivity and Born charges with their ground state (34 atoms, 25 k-points, further k-points of its own for the field's response): 3.7 min on 16 vCPUs (Intel Xeon)."]}}